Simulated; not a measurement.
{"series": "Adsorption of the compounds MMe3 on hydroxylated monoclinic HfO₂(-111), with 2.3 terminal OH, 2.3 bridging OH and 2.3 H₂O per nm²", "what_changes": "the central atom M", "about": "These values are gathered from the members' own records, and the series may have further members that aren't given here. A pair of members is compared in the methods that have both. The methods disagree on it if two put it in opposite orders, each by more than any stated margin, and it's otherwise too close to tell if one is within that margin. Signs are counted likewise. A percentage is null where the mean size is within the margin. Agreement between methods doesn't show that they're right.", "quantities": [{"quantity": "adsorption energy, in eV", "methods_and_checks": ["Plane-wave PAW DFT, with one adsorbate in a periodic slab's cell. A learned potential proposed the poses, r²SCAN+rVV10 relaxed the best, and the other functionals took its lowest structure, which they relaxed again on metals and left as it was elsewhere, so another form may be lower in them. Each value is for the lowest structure found in which the adsorbate stays whole, counted from the clean slab and the free adsorbate, and is negative for binding. A member that reacted in every start, or in effect in its lowest structure, is missing. Reactions weren't searched for and no barrier was calculated, so a member with no remark on a lower product may be only metastable too. Members can also differ in their cell, as each one's coverage shows, and unlike surfaces in their slab's thickness and in how fully they're ended."], "members": [{"member": "AlMe3", "note": "0.8 per nm²; Al bonded to the surface's O at 1.89 Å, with 1 O–H bond of the slab opened; counted from the monomer, though its vapour can be largely dimers; its class is unchecked against measurements", "r²SCAN+rVV10": -1.65, "rev-vdW-DF2": -1.32, "RPBE-D3": -1.28, "HSE06-D3": -1.68, "ωB97M-V": -1.63}, {"member": "GaMe3", "note": "0.8 per nm²; Ga bonded to the surface's O at 2.06 Å, with 1 O–H bond of the slab opened; its class is unchecked against measurements", "r²SCAN+rVV10": -1.1, "rev-vdW-DF2": -0.78, "RPBE-D3": -0.75, "HSE06-D3": -1.11, "ωB97M-V": -1.07}, {"member": "InMe3", "note": "0.8 per nm²; In bonded to the surface's O at 2.27 Å, with 1 Hf–O bond of the slab opened; its class is unchecked against measurements", "r²SCAN+rVV10": -1.15, "rev-vdW-DF2": -0.77, "RPBE-D3": -0.71, "HSE06-D3": -1.16, "ωB97M-V": -1.15}], "agreement": {"margin": 0.05, "all methods": {"on_each_member's_sign": {"agree": 3, "disagree": 0}, "on_each_pair's_order": {"agree": 2, "disagree": 0, "too_close_to_tell": 1}}, "rev-vdW-DF2 against r²SCAN+rVV10": {"on_each_member's_sign": {"agree": 3, "disagree": 0}, "on_each_pair's_order": {"agree": 2, "disagree": 0, "too_close_to_tell": 1}, "mean_difference": 0.343, "mean_absolute_difference_as_percent_of_the_mean_size": 26.4, "mean_absolute_difference_in_changes_between_members_as_percent_of_their_mean_size": 10.9}, "RPBE-D3 against r²SCAN+rVV10": {"on_each_member's_sign": {"agree": 3, "disagree": 0}, "on_each_pair's_order": {"agree": 2, "disagree": 0, "too_close_to_tell": 1}, "mean_difference": 0.387, "mean_absolute_difference_as_percent_of_the_mean_size": 29.7, "mean_absolute_difference_in_changes_between_members_as_percent_of_their_mean_size": 16.4}, "HSE06-D3 against r²SCAN+rVV10": {"on_each_member's_sign": {"agree": 3, "disagree": 0}, "on_each_pair's_order": {"agree": 2, "disagree": 0, "too_close_to_tell": 1}, "mean_difference": -0.0167, "mean_absolute_difference_as_percent_of_the_mean_size": 1.3, "mean_absolute_difference_in_changes_between_members_as_percent_of_their_mean_size": 3.6}, "ωB97M-V against r²SCAN+rVV10": {"on_each_member's_sign": {"agree": 3, "disagree": 0}, "on_each_pair's_order": {"agree": 2, "disagree": 0, "too_close_to_tell": 1}, "mean_difference": 0.0167, "mean_absolute_difference_as_percent_of_the_mean_size": 1.3, "mean_absolute_difference_in_changes_between_members_as_percent_of_their_mean_size": 5.5}}}]}